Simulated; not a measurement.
{"formula": "La2Pt2O5", "space_group": "P4_2/m", "property": "phonon spectrum", "method": {"name": "harmonic phonons by finite displacements in r²SCAN", "program": "The DFT code for the forces and phonopy 4.13 for the interpolation, with our own scripts for the force constants and sums", "known_error": "In our tests of r²SCAN on insulators without moments, the highest optical frequency at Γ, without any longitudinal shift, was typically 1.3% from the measured one (91 crystals) and the entropy at 298 K 1.2% (62), with nine in ten within about 6 and 4%, but one soft polar mode was 30% too low."}, "notes": ["The force constants are from frozen waves at 6 distinct wavevectors, on a superlattice that is at least 11 Å across.", "The LO–TO splitting is from Born charges and ε∞ found by perturbation theory with r²SCAN.", "The optical frequencies at Γ are without the shift of the longitudinal modes.", "The sums over the modes are given whether or not the crystal survives to each temperature, and leave out anharmonicity and thermal expansion.", "An instability between the calculated wavevectors could be missed, as could a weak one to a uniform strain.", "The Debye temperature is that of a Debye spectrum with the same mean frequency, and can lie far from the usual one, which rests on the sound waves.", "The dispersion's lines are in the reciprocal axes of the conventional cell, and run from Γ up to the wave that doubles the primitive cell. A point with * is interpolated, which is least sure for the lowest branches, and can make a real mode imaginary. At ζ = 0 the longitudinal modes have their shift for that direction.", "The values leave out spin–orbit coupling.", "The remaining notes are on the crystal's structure and ground state.", "In our tests on compounds of Rh, Ir, Pd, Pt or Au with oxygen or a halogen, the gap in r²SCAN was typically 30 to 50% narrower than HSE06's, which may itself be too wide."], "values": {"has_imaginary_modes": false, "highest_frequency_cm-1": 611, "optical_frequencies_at_gamma_cm-1": [91, 98, 98, 98, 103, 103, 104, 123, 127, 127, 129, 137, 138, 138, 154, 154, 154, 165, 165, 200, 218, 298, 306, 316, 316, 325, 325, 342, 342, 345, 377, 382, 415, 429, 429, 439, 439, 475, 485, 491, 491, 517, 534, 538, 540, 558, 558, 570, 579, 579, 593], "highest_longitudinal_frequency_at_gamma_cm-1": 611, "frequencies_at_zone_boundary_cm-1": {"X": [52, 55, 58, 61, 85, 100, 105, 111, 115, 117, 122, 125, 130, 132, 135, 138, 146, 151, 152, 158, 161, 177, 190, 215, 280, 297, 318, 324, 326, 327, 343, 347, 366, 376, 377, 407, 424, 437, 459, 463, 472, 483, 511, 519, 530, 534, 535, 538, 558, 566, 567, 579, 586, 588], "M": [61, 70, 70, 73, 84, 87, 104, 104, 106, 113, 113, 127, 130, 145, 145, 147, 147, 148, 157, 157, 169, 188, 189, 206, 274, 300, 300, 318, 333, 338, 338, 354, 354, 375, 396, 403, 412, 412, 461, 461, 463, 490, 506, 519, 530, 531, 531, 539, 563, 566, 566, 584, 584, 585], "Z": [61, 61, 90, 90, 106, 106, 108, 108, 110, 110, 119, 119, 131, 131, 132, 132, 134, 134, 157, 157, 162, 162, 197, 197, 316, 316, 327, 327, 335, 335, 347, 347, 371, 371, 421, 421, 443, 443, 450, 450, 471, 471, 493, 493, 501, 501, 530, 530, 566, 566, 572, 572, 600, 600], "R": [76, 78, 86, 87, 95, 98, 101, 112, 116, 117, 117, 118, 119, 123, 129, 141, 152, 153, 154, 155, 164, 170, 194, 195, 297, 312, 324, 332, 336, 337, 349, 355, 357, 365, 414, 424, 429, 447, 452, 465, 465, 479, 493, 494, 498, 508, 534, 536, 561, 562, 575, 577, 586, 587], "A": [79, 79, 97, 97, 98, 98, 104, 104, 115, 115, 118, 118, 121, 121, 121, 121, 154, 154, 162, 162, 171, 171, 195, 195, 304, 304, 326, 326, 343, 343, 345, 345, 359, 359, 397, 397, 439, 439, 461, 461, 484, 484, 492, 492, 507, 507, 542, 542, 558, 558, 576, 576, 578, 578]}, "dispersion_cm-1": {"(ζ, 0, 0)": {"ζ = 0": [0, 0, 0, 91, 98, 98, 103, 103, 104, 115, 123, 127, 129, 137, 137, 137, 140, 154, 154, 161, 165, 165, 200, 218, 298, 306, 315, 315, 325, 325, 342, 345, 369, 377, 382, 415, 429, 439, 439, 468, 475, 485, 491, 517, 534, 535, 538, 540, 558, 558, 570, 579, 587, 593], "ζ = 1/4*": [29, 29, 55, 79, 81, 97, 108, 109, 115, 116, 117, 128, 132, 132, 136, 137, 142, 152, 155, 162, 162, 170, 196, 216, 287, 301, 317, 320, 325, 329, 343, 345, 368, 377, 378, 409, 429, 438, 450, 461, 474, 486, 501, 519, 532, 536, 537, 537, 558, 561, 569, 580, 585, 591], "ζ = 1/2": [52, 55, 58, 61, 85, 100, 105, 111, 115, 117, 122, 125, 130, 132, 135, 138, 146, 151, 152, 158, 161, 177, 190, 215, 280, 297, 318, 324, 326, 327, 343, 347, 366, 376, 377, 407, 424, 437, 459, 463, 472, 483, 511, 519, 530, 534, 535, 538, 558, 566, 567, 579, 586, 588]}, "(ζ, ζ, 0)": {"ζ = 0": [0, 0, 0, 91, 98, 98, 103, 103, 104, 115, 123, 127, 129, 137, 137, 137, 140, 154, 154, 161, 165, 165, 200, 218, 298, 306, 315, 315, 325, 325, 342, 345, 369, 377, 382, 415, 429, 439, 439, 468, 475, 485, 491, 517, 534, 535, 538, 540, 558, 558, 570, 579, 587, 593], "ζ = 1/4*": [40, 41, 71, 78, 81, 98, 99, 104, 112, 117, 120, 125, 130, 134, 136, 142, 144, 151, 153, 160, 172, 173, 193, 213, 281, 303, 311, 317, 325, 336, 344, 348, 370, 377, 381, 404, 420, 445, 449, 453, 473, 488, 502, 521, 527, 534, 536, 539, 560, 563, 568, 581, 585, 589], "ζ = 1/2": [61, 70, 70, 73, 84, 87, 104, 104, 106, 113, 113, 127, 130, 145, 145, 147, 147, 148, 157, 157, 169, 188, 189, 206, 274, 300, 300, 318, 333, 338, 338, 354, 354, 375, 396, 403, 412, 412, 461, 461, 463, 490, 506, 519, 530, 531, 531, 539, 563, 566, 566, 584, 584, 585]}, "(0, 0, ζ)": {"ζ = 0": [0, 0, 0, 91, 98, 98, 103, 103, 104, 118, 123, 127, 127, 129, 137, 137, 137, 154, 154, 154, 165, 165, 200, 218, 298, 315, 315, 325, 325, 340, 342, 342, 356, 377, 382, 415, 429, 429, 439, 439, 480, 485, 491, 491, 517, 534, 538, 558, 558, 570, 579, 579, 593, 611], "ζ = 1/4*": [39, 39, 76, 91, 91, 100, 106, 107, 107, 121, 122, 126, 126, 130, 134, 135, 135, 151, 151, 152, 154, 179, 192, 208, 307, 318, 318, 327, 327, 346, 346, 352, 359, 380, 393, 424, 424, 429, 442, 442, 482, 485, 492, 492, 504, 526, 543, 543, 546, 572, 577, 577, 595, 608], "ζ = 1/2": [61, 61, 90, 90, 106, 106, 108, 108, 110, 110, 119, 119, 131, 131, 132, 132, 134, 134, 157, 157, 162, 162, 197, 197, 316, 316, 327, 327, 335, 335, 347, 347, 371, 371, 421, 421, 443, 443, 450, 450, 471, 471, 493, 493, 501, 501, 530, 530, 566, 566, 572, 572, 600, 600]}}, "density_of_states": {"bin_width_cm-1": 40, "percent_of_modes": [0, 5, 15, 17, 6, 1, 0, 4, 11, 4, 5, 6, 8, 7, 9, 0]}, "mean_frequency_cm-1": 305, "mean_frequency_by_element_cm-1": {"La": 135, "Pt": 152, "O": 434}, "debye_temperature_of_the_mean_frequency_K": 585, "widest_gap_cm-1": 56, "branch_groups": [{"branches": 24, "range_cm-1": [0, 218], "kinetic_energy_percent": {"La": 49, "Pt": 46}}, {"branches": 30, "range_cm-1": [274, 611], "kinetic_energy_percent": {"O": 96}}], "zero_point_energy_meV_per_atom": 56.7, "vibrational_free_energy_meV_per_atom": {"50 K": 56, "100 K": 54, "200 K": 42, "298 K": 22, "600 K": -78, "1000 K": -266}, "vibrational_entropy_J_per_K_mol_atoms": {"50 K": 2.1, "100 K": 6.9, "200 K": 16.0, "298 K": 23.4, "600 K": 38.9, "1000 K": 51.2}, "isochoric_heat_capacity_J_per_K_mol_atoms": {"50 K": 4.5, "100 K": 9.7, "200 K": 16.7, "298 K": 20.2, "600 K": 23.6, "1000 K": 24.4}, "isochoric_specific_heat_at_298_K_J_per_g_K": 0.243, "mean_on_site_force_constant_N_per_m": {"La": 178, "Pt": 388, "O": 190}, "rms_displacement_along_one_axis_at_298_K_Å": {"La": 0.07, "Pt": 0.06, "O": 0.076}, "rms_displacement_along_one_axis_at_0_K_Å": {"La": 0.032, "Pt": 0.027, "O": 0.053}, "rms_displacement_by_axis_at_298_K_Å": {"La": {"c": 0.07, "perpendicular to c": 0.07}, "Pt": {"c": 0.057, "perpendicular to c": 0.062}, "O": {"c": 0.073, "perpendicular to c": 0.078}}}, "structure": {"cell": {"a": 6.752, "c": 5.601}, "sites": [["La", "4j", 0.1065, 0.2615, 0], ["Pt", "4j", 0.4024, 0.6918, 0], ["O", "2e", 0, 0, 0.25], ["O", "8k", 0.2004, 0.5929, 0.2429]], "relaxed_in": "r²SCAN", "starting_structure": "a guess, made by putting other elements into another crystal's structure, and relaxing or resizing it with learned potentials"}, "ground_state": {"method": "r²SCAN", "program": "dft", "energy_above_hull_meV_per_atom": 0, "magnetic_order": "none"}, "notes_on_the_results": {"notes": ["The zone's boundary is listed only where a wave doubles the cell. The softest mode there has 79% of its kinetic energy on Pt, 11% on O and 10% on La, and moves the atoms mostly along c. Pt moves furthest."]}, "run_times": {"this_property": ["r²SCAN single point (18 atoms, 128 k-points): 24 s on 4 vCPUs (AMD EPYC).", "r²SCAN single point, 68 runs: from 15 s (18 atoms, 128 k-points) to 57 s (36 atoms, 64 k-points) on 16 vCPUs, summing to 44 min.", "r²SCAN DFPT permittivity and Born charges with their ground state (18 atoms, 54 k-points, further k-points of its own for the field's response): 15 s on 16 vCPUs (AMD EPYC).", "phonopy, phonon spectrum and thermal properties from given force constants (18 atoms): 4 s on 4 vCPUs (AMD EPYC).", "phonopy, phonon density of states from given force constants (18 atoms): 2 s on 4 vCPUs (AMD EPYC).", "phonopy, phonon dispersion from given force constants (18 atoms): 2 s on 4 vCPUs (AMD EPYC).", "Together these used 12 vCPU-hours."]}}